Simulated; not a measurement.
{"formula": "La2Pd8As", "space_group": "Amm2", "property": "plasma frequency and Fermi velocity", "method": {"name": "r²SCAN", "program": "The DFT code and BoltzTraP2 26.3.1", "known_error": "In our tests on 28 metals, its plasma frequencies missed the measured ones by 13% in the median and were mostly too high, most of all in the magnets Fe and FeSn, at 1.7 and 2.6 times the measured."}, "notes": ["BoltzTraP2 interpolated the bands from 456 irreducible k-points. The sums over the Fermi surface are at 300 K, without spin–orbit coupling. The plasma frequency is Drude's, unscreened. All electrons are taken to have one mean free path λ, which isn't calculated. Correlations that make electrons heavier are left out."], "values": {"plasma_frequency_eV": 2.87, "rms_fermi_velocity_1e5_m_per_s": 3.82, "resistivity_times_mean_free_path_1e-16_ohm_m2": 25.0, "lowest_plasma_frequency_eV": 2.03, "highest_plasma_frequency_eV": 3.77, "resistivity_times_mean_free_path_along_best_axis_1e-16_ohm_m2": 14.9, "resistivity_times_mean_free_path_along_worst_axis_1e-16_ohm_m2": 42.1}, "structure": {"cell": {"a": 4.367, "b": 17.685, "c": 5.392}, "sites": [["La", "4d", 0, 0.1273, 0], ["Pd", "2a", 0, 0, 0.5041], ["Pd", "2b", 0.5, 0, 0.1672], ["Pd", "4d", 0, 0.2032, 0.4974], ["Pd", "4e", 0.5, 0.1151, 0.5017], ["Pd", "4e", 0.5, 0.2462, 0.2365], ["As", "2b", 0.5, 0, 0.7312]], "relaxed_in": "r²SCAN", "starting_structure": "a guess, made by putting other elements into another crystal's structure, and relaxing or resizing it with learned potentials"}, "ground_state": {"method": "r²SCAN", "program": "dft", "energy_above_hull_meV_per_atom": 0, "magnetic_order": "none"}, "notes_on_the_results": {"notes": ["The plasma frequency is 3.77 eV along a, 2.51 along c and 2.03 along b, with a root mean square of 2.87. On their own k-mesh, these sums have 0.41 states per eV and atom at the Fermi level.", "The resistivity times λ is 14.9 × 10⁻¹⁶ Ω m² along a, 34.0 along c and 42.1 along b, with a harmonic mean of 25.0."]}, "run_times": {"this_property": ["r²SCAN single point with band energies, 5 runs (11 atoms, 240 k-points): from 9 s (bands at 79 k-points) to 29 s (bands at 320 k-points) on 16 vCPUs (AMD EPYC), summing to 1.7 min.", "BoltzTraP2, band interpolation and Boltzmann transport, 3 runs (11 atoms, 7 bands): from 3 s (182 irreducible k-points) to 4 s (79 irreducible k-points) on 4 vCPUs (Intel Xeon), summing to 10 s.", "Together these used 28 vCPU-minutes."]}}